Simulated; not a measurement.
{"formula": "Hf3Ti2Ir3", "space_group": "P6_3/mcm", "property": "plasma frequency and Fermi velocity", "method": {"name": "r²SCAN", "program": "The DFT code and BoltzTraP2 26.3.1", "known_error": "In our tests on 28 metals, its plasma frequencies missed the measured ones by 13% in the median and were mostly too high, most of all in the magnets Fe and FeSn, at 1.7 and 2.6 times the measured."}, "notes": ["BoltzTraP2 interpolated the bands from 1008 irreducible k-points. The sums over the Fermi surface are at 300 K, without spin–orbit coupling. The plasma frequency is Drude's, unscreened. All electrons are taken to have one mean free path λ, which isn't calculated. Correlations that make electrons heavier are left out.", "These are the figures of the magnetic order that is given, and can change much with that order."], "caution": "The crystal's structure or ground state is in some doubt; see the notes after the results.", "values": {"plasma_frequency_eV": 2.7, "rms_fermi_velocity_1e5_m_per_s": 2.25, "resistivity_times_mean_free_path_1e-16_ohm_m2": 16.8, "lowest_plasma_frequency_eV": 1.98, "highest_plasma_frequency_eV": 3.74, "resistivity_times_mean_free_path_along_best_axis_1e-16_ohm_m2": 9.75, "resistivity_times_mean_free_path_along_worst_axis_1e-16_ohm_m2": 26.4}, "structure": {"cell": {"a": 7.85, "c": 5.236}, "sites": [["Hf", "6g", 0.2445, 0, 0.25], ["Ti", "4d", "1/3", "2/3", 0], ["Ir", "6g", 0.5963, 0, 0.25]], "relaxed_in": "r²SCAN", "starting_structure": "a guess, made by putting other elements into another crystal's structure, and relaxing or resizing it with learned potentials"}, "ground_state": {"method": "r²SCAN", "program": "dft", "energy_above_hull_meV_per_atom": 0, "magnetic_order": "antiferromagnetic", "kind_of_order_is_decided_in_this_method": false}, "notes_on_the_results": {"notes": ["The plasma frequency is 1.98 eV in the ab plane and 3.74 along c, with a root mean square of 2.70. On their own k-mesh, these sums have 0.96 states per eV and atom at the Fermi level.", "The resistivity times λ is 26.4 × 10⁻¹⁶ Ω m² in the ab plane and 9.75 along c, with a harmonic mean of 16.8.", "The remaining notes are on the crystal's structure and ground state.", "The magnetic order is undecided, since the lowest states are too close to rank with confidence. DFT often gives a metal weak moments that the real one lacks, so this one's may not be real."]}, "run_times": {"this_property": ["r²SCAN single point with band energies, 11 runs (16 atoms, 490 k-points, spin-polarised): from 63 s (bands at 35 k-points) to 3.6 min (bands at 320 k-points) on 16 vCPUs, summing to 30 min.", "BoltzTraP2, band interpolation and Boltzmann transport, 5 runs (16 atoms, 18 bands): from 4 s (35 irreducible k-points) to 17 s (1,008 irreducible k-points) on 4 vCPUs (AMD EPYC), summing to 38 s.", "Together these used 8.0 vCPU-hours."]}}